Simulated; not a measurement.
{"material": "Fm-3m Co₂MnSi(111) on Fm-3m HfO₂(111)", "family": "metals on semiconductors and insulators", "design": {"substrate": "HfO2 Fm-3m", "film": "Co2MnSi", "fit": 1}, "method": "Our DFT code. r²SCAN+rVV10 with PAW at 480 eV and a dipole correction, on two stoichiometric slabs that meet at one interface, in vacuum. A metal's slab is about 12 Å thick, and another's about 18 to 22 Å, or less in the densest crystals. The learned potential PET-MAD, with D3, thins the strained film, relaxes each slab's far face, and searches the placings of a few stored endings. It moves a magnetic metal, and some other magnets, only as a whole, and those thin as a usual metal does. For up to three pairs of endings, DFT then relaxes up to 6 Å on each side of the interface, with the rest of the film rigid, and the same atoms of each slab alone. The values are those of the pair with the highest work of separation less the cost of its two cuts, which is the potential's less what the bare slabs gain in DFT. Band edges are the unstrained bulk crystals' in HSE06, plus spin–orbit shifts from r²SCAN in VASP where an element is as heavy as Cu (in a magnet, only with Se, Br, Te or I). They are lined up by the atoms' potentials in each slab's middle, and followed to the interface along any field there. Where a metal's carriers enter r²SCAN's own bands, they are read just behind the relaxed atoms. The crystals were relaxed once beforehand in VASP's r²SCAN+rVV10, and PET-MAD ranked their faces.", "check_against_measurements": {"summary": "The barriers were compared with published measurements on 249 pairs, whatever face was measured and with a pair's two barriers related by its measured gap, and were 0.45 eV off for electrons and 0.53 for holes (root mean square), with the largest misses on wide gaps. Their differences between two substrates under one metal beat predicting none, though for electrons only narrowly without the gaps of over 5 eV, but those between two metals on one substrate didn't: they were 0.44 eV off against 0.38, though 70% of those measured at 0.2 eV or more had the right sign. The works were compared with those of 62 pairs, mostly from liquid drops on ceramics or glass and then raised by 28% (the median by which the solid metals' calculated surface energies exceed their liquids' measured surface tensions), and were 0.76 J/m² too high on average, most of all on nitrides, SiC and diamond, and their differences were worse than predicting none (1.04 against 0.54 J/m²). The dipole is unchecked. Where two metals' barriers were calculated to differ by 0.65 eV or more, the measured difference was typically a third of that, so a ranking of metals is the calculation's, and may not hold in real contacts. The 25 electron barriers that were calculated at 0.6 eV or less, with 1.5 eV or more for holes, were 0.5 eV too low on average. About a fifth of the library was added after this comparison: most of its magnets, ordered alloys and semimetals, every crystal of over 24 atoms, and those with Pr, Nd or a noble gas. Eleven electron barriers with those metals, seven of them Cr's, were then 0.77 eV off, or 0.43 without Cr on BN, which was 2.2 eV too low. Three more were stopped unfinished.", "properties": {"electron barrier": {"bar": "missed, with an error in a change of substrate of 0.63 eV, against a bar of 0.40 and 1.31 for predicting no change", "least_change_taken_as_resolved": "0.65 eV"}, "hole barrier": {"bar": "missed, with an error in a change of substrate of 0.80 eV, against a bar of 0.40 and 1.71 for predicting no change", "least_change_taken_as_resolved": "0.8 eV"}}, "failed": {"a barrier's change between two metals on one substrate": "an error of 0.44 eV, against a bar of 0.40 and 0.38 for predicting no change", "work of separation": "an error in a change of 1.04 J/m², against a bar of 0.45 and 0.54 for predicting no change"}}, "known_limit": "Against measurements of liquid metals on crystals with a gap, this method's works of separation did worse than predicting no change. They are those of ideal, clean faces, and can be many times the measured ones, above all on diamond, SiC and nitrides. Our DFT code often warns that a k-mesh, which is shifted off Γ, lacks the crystal's symmetry. For 107 bulk crystals with that warning, the HSE06 gaps were within 0.1 eV of VASP's. Its effect on the slabs is untested.", "no_result": "The electrons did not reach self-consistency.", "run_times": ["structure search with the learned potential PET-MAD and D3 (132 atoms): 516 s on 16 vCPUs (Intel Xeon).", "r²SCAN+rVV10 potentials and edges of a bulk crystal in our DFT code (3 atoms): 7 s on 16 vCPUs (Intel Xeon).", "HSE06 band edges of a bulk crystal in our DFT code (3 atoms): 8 s on 16 vCPUs (Intel Xeon).", "r²SCAN+rVV10 relaxation of a slab in our DFT code, 12 runs (48 to 132 atoms): 132 to 4,302 s each on 16 vCPUs (AMD EPYC).", "r²SCAN+rVV10 single point of a slab in our DFT code, 4 runs (48 to 84 atoms): 74 to 469 s each on 16 vCPUs (AMD EPYC, Intel Xeon).", "r²SCAN+rVV10 single point of a slab in our DFT code, 2 runs (132 atoms): 690 to 791 s each on 60 vCPUs (Intel Xeon).", "r²SCAN+rVV10 relaxation of a slab in our DFT code, with no result as it stopped with an error, 2 runs: 13,476 to 24,061 s each on 16 vCPUs (AMD EPYC)."]}